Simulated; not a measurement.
{"series": "Pairs of Ca on a site of Ga with a defect on a site of N in wurtzite GaN, at the charge -1", "what_changes": "the partner", "about": "These values are gathered from the members' own records, and the series may have further members that aren't given here. A pair of members is compared in the methods that have both. The methods disagree on it if two put it in opposite orders, each by more than any stated margin, and it's otherwise too close to tell if one is within that margin. Signs are counted likewise. A percentage is null where the mean size is within the margin. Agreement between methods doesn't show that they're right.", "quantities": [{"quantity": "the relaxation volume with the Fermi level tied to the valence band's edge, in Å³", "methods_and_checks": ["Plane-wave PAW DFT, from supercells' stresses, with each method on its own lattice. Against measurements, and as a share of their mean size, HSE06 missed the volumes of 12 dopants in Si, Ge, GaAs and diamond by 20% on average, the pressure shifts of 16 levels in Si, Ge, GaAs and InP by 19%, and the traceless dipoles of 6 defects in Si and diamond by 26%, with every clear sign right. Most of those levels' shifts are largely the band's own. No other host was checked, and so no oxide or nitride."], "members": [{"member": "F on a site of N", "HSE06": 14.5, "DD-r²SCAN": 14.0, "r²SCAN": 14.1}, {"member": "P on a site of N", "note": "In the search this pair lay above its separated parts at every Fermi level, so it isn't bound, and would last only while they can't move.", "HSE06": 24.4, "DD-r²SCAN": 24.2, "r²SCAN": 24.3}], "agreement": {"margin": 0.7, "all methods": {"on_each_member's_sign": {"agree": 2, "disagree": 0}, "on_each_pair's_order": {"agree": 1, "disagree": 0}}, "DD-r²SCAN against HSE06": {"on_each_member's_sign": {"agree": 2, "disagree": 0}, "on_each_pair's_order": {"agree": 1, "disagree": 0}, "mean_difference": -0.35, "mean_absolute_difference_as_percent_of_the_mean_size": 1.8, "mean_absolute_difference_in_changes_between_members_as_percent_of_their_mean_size": 3.0}, "r²SCAN against HSE06": {"on_each_member's_sign": {"agree": 2, "disagree": 0}, "on_each_pair's_order": {"agree": 1, "disagree": 0}, "mean_difference": -0.25, "mean_absolute_difference_as_percent_of_the_mean_size": 1.3, "mean_absolute_difference_in_changes_between_members_as_percent_of_their_mean_size": 3.0}}}]}